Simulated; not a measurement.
{"solid": "CoN", "about": "A crystal that was tested as a rival to conductors in their atomic layer deposition. It may be unstable, or no solid at these temperatures. It was relaxed from a database's structure, with no shaking. No other forms were searched, so this needn't be the lowest or the usual one.", "method": "Plane-wave PAW DFT, with no Hubbard U or spin–orbit coupling. rev-vdW-DF2 made the structures, and the other functionals are single points on those. Each energy had a search for lower electronic states, and is extrapolated to no smearing. optB88-vdW is close kin to rev-vdW-DF2, so their agreement shows little, and RPBE has no dispersion, which leaves layered and molecular crystals strained or unbound. Every functional's thermal terms come from rev-vdW-DF2's harmonic phonons (by phonopy), at a fixed volume, with no electronic, magnetic or configurational entropy. Melting, sublimation and other changes of phase are ignored.", "lab_check": "This sort of solid hasn't been checked against measurements here.", "formation_in_eV_an_atom": {"from": "solid Co and N₂ as an ideal gas at 1 bar", "static_energy": {"rev-vdW-DF2": -0.004, "r²SCAN+rVV10": 0.068, "optB88-vdW": -0.035, "RPBE": 0.272}, "agreement_on_that": "The methods do not agree on the sign, and range over 0.31 eV an atom, or 408% of their mean.", "enthalpy_at_298_K": {"rev-vdW-DF2": -0.004, "r²SCAN+rVV10": 0.068, "optB88-vdW": -0.034, "RPBE": 0.273}, "free_energy_at_200_°C": {"rev-vdW-DF2": 0.19, "r²SCAN+rVV10": 0.263, "optB88-vdW": 0.16, "RPBE": 0.467}, "free_energy_at_300_°C": {"rev-vdW-DF2": 0.231, "r²SCAN+rVV10": 0.303, "optB88-vdW": 0.2, "RPBE": 0.508}, "free_energy_at_400_°C": {"rev-vdW-DF2": 0.27, "r²SCAN+rVV10": 0.342, "optB88-vdW": 0.24, "RPBE": 0.547}}, "in_rev-vdW-DF2": {"space_group": "F-43m (216)", "volume_in_Å³_an_atom": 9.47, "shortest_distances_in_Å": {"Co–Co": 2.992, "Co–N": 1.832, "N–N": 2.992}, "structure": {"cell": {"a_Å": 2.992, "b_Å": 2.992, "c_Å": 2.992, "alpha": 60.0, "beta": 60.0, "gamma": 60.0}, "fractional_positions": "Co 0.0000 0.0000 0.0000; N 0.7500 0.7500 0.7500"}, "phonons": {"atoms_in_the_supercell": 54, "highest_in_cm⁻¹_with_no_LO–TO_splitting": 637, "zero_point_energy_in_eV_an_atom": 0.068, "entropy_at_298_K_in_J/K_a_mole_of_formula_units": 43.5}}, "moments_in_μB": {"r²SCAN+rVV10": {"largest_on_an_atom": 0.72, "net_a_formula_unit": 0.71}}, "doubts": ["Only collinear magnetic orders that fit this cell were searched.", "Some of these results are doubtful; see the notes after them."], "notes_on_the_results": {"doubts": ["1.7% of its modes are imaginary, down to 66i cm⁻¹, so either this structure would distort or the supercell or its k-mesh is too small. They count as 50 cm⁻¹, which makes its entropy doubtful."]}, "run_times": ["rev-vdW-DF2 relaxation of a crystal (2 atoms): 6 s on 16 vCPUs (AMD EPYC).", "rev-vdW-DF2 single point, with a search for lower electronic states (2 atoms): 9 s on 16 vCPUs (AMD EPYC).", "r²SCAN+rVV10 single point, with a search for lower electronic states (2 atoms): 10 s on 16 vCPUs (AMD EPYC).", "optB88-vdW single point, with a search for lower electronic states (2 atoms): 6 s on 16 vCPUs (AMD EPYC).", "RPBE single point, with a search for lower electronic states (2 atoms): 5 s on 16 vCPUs (AMD EPYC).", "rev-vdW-DF2 forces for phonopy's finite displacements, in the DFT code (54 atoms): 36 s on 16 vCPUs (AMD EPYC)."]}